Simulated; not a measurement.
{"formula": "Ti3Ta2Ge3", "space_group": "P6_3/mcm", "property": "Bader charges", "method": {"name": "r²SCAN, with Bader's analysis of the density", "program": "our DFT code", "known_error": "In our tests on over 100 crystals, our DFT code's and VASP's mean charges of an element differed by 0.01 e in the median, and by about 0.3 e at most, in perchlorates, where our DFT code's match a calculation with all the electrons."}, "notes": ["A Bader charge is not an oxidation state: in a salt it's usually smaller, and in an alloy it also counts how the atoms share the space.", "Our own script averages the atoms' charges, and gives any maximum of the density on a bond between two like atoms of a non-metal or metalloid to those atoms.", "Electrons between the atoms, as in an electride, count as an atom's unless the density has a maximum there.", "The values leave out spin–orbit coupling."], "values": {"mean_charges_e": {"Ti": 1.21, "Ta": 0.62, "Ge": -1.62}, "mean_basin_volumes_Å3": {"Ti": 12.5, "Ta": 15.6, "Ge": 21.5}}, "structure": {"cell": {"a": 7.62, "c": 5.305}, "sites": [["Ti", "6g", 0.2608, 0, 0.25], ["Ta", "4d", "1/3", "2/3", 0], ["Ge", "6g", 0.6192, 0, 0.25]], "relaxed_in": "r²SCAN", "starting_structure": "a guess, made by putting other elements into a structure that a learned potential had relaxed, and scaling its cell"}, "ground_state": {"method": "r²SCAN", "program": "our DFT code", "energy_above_hull_meV_per_atom": 33, "magnetic_order": "none"}, "run_times": {"this_property": ["Our DFT code, r²SCAN single point with Bader charges (16 atoms, 490 k-points): 38 s on 4 vCPUs (AMD EPYC)."]}}